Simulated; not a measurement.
{"formula": "Sr2Pd3Ag", "space_group": "R-3m", "property": "orbital make-up of the electronic states", "method": {"name": "r²SCAN, with Löwdin's projections of the states", "program": "our DFT code", "known_error": "In our tests on 61 crystals, our DFT code and VASP agreed within 0.05 eV on a centre and 1 point on a share nine times in ten, but another choice of orbitals often changes a share by 10 to 60% of itself, and typically moves a centre by 0.1 eV, or by 0.3 for an early metal's d and 0.7 for a metal's p."}, "notes": ["Our DFT code projects the states on free atoms' orbitals, made orthogonal by Löwdin's method, and our own script averages over energy, so counts and shares are approximate.", "A shell's centre is the mean energy of the middle 80% of its filled states, over all its element's atoms, and its marks are the means around their 10% and 90% points. Its count includes its share of the bonds, so a formally empty shell has one too.", "Energies are from the Fermi level, and states are counted down to −12 eV. A shell may have gaps between its marks, so its centre is a mean and needn't be a level. Weight in a distant band can pull a mark far out, and the centre too.", "Densities of states are of both spins, and are converged to about 5%, except beside narrow peaks and in dips. Those at the Fermi level are averaged over about 0.1 eV, so beside a steep edge they take in its tail.", "The empty d shell of Sr is projected on for the shares, and not for the counts.", "The d shell of Sr is wide enough to take in part of the neighbours' states, so its weight at the Fermi level can be too high."], "caution": "Some of these results are doubtful; see the notes after them.", "values": {"filled_shells": {"Pd 4d": {"electrons_per_atom": 9.6, "centre_eV": -2.59, "lower_mark_eV": -3.9, "upper_mark_eV": -1.4}, "Ag 4d": {"electrons_per_atom": 9.8, "centre_eV": -5.07, "lower_mark_eV": -5.5, "upper_mark_eV": -3.4}}, "states_at_the_fermi_level_per_eV_per_atom": 0.38, "mean_states_per_eV_per_atom_in_ranges_from_the_fermi_level": {"−1.5 to 0 eV": 0.52, "−0.3 to 0 eV": 0.45, "0 to 0.3 eV": 0.32, "0 to 1.5 eV": 0.4}, "shares_at_the_fermi_level_percent": {"Sr 4d": 33, "Pd 4d": 24, "Ag 4d": 2, "the rest": 41}, "states_at_the_fermi_level_per_eV_per_atom_of_its_element": {"Sr 4d": 0.38, "Pd 4d": 0.18, "Ag 4d": 0.047}}, "structure": {"cell": {"a": 5.684, "c": 13.494}, "sites": [["Sr", "6c", 0, 0, 0.3755], ["Pd", "9d", 0.5, 0, 0.5], ["Ag", "3a", 0, 0, 0]], "relaxed_in": "r²SCAN", "starting_structure": "a guess, made by putting other elements into another crystal's structure, and relaxing or resizing it with learned potentials"}, "ground_state": {"method": "r²SCAN", "program": "our DFT code", "energy_above_hull_meV_per_atom": 1, "magnetic_order": "none"}, "notes_on_the_results": {"notes": ["Within 1.5 eV of the Fermi level the density of states, per eV and atom and averaged over about 0.1 eV, is highest (1.50) at the lower end of that range. Within 1.5 eV of the Fermi level it is lowest (0.19) at −0.65 eV.", "The rest of the states lies in shells that aren't named, such as most elements' outer s, or in no orbital, as between the atoms. At the Fermi level it is so large that the named shells are a poor description. Most metals' empty p shells aren't projected on, so their neighbours' counts and shares take in part of that weight."]}, "run_times": {"this_property": ["Our DFT code, r²SCAN single point with density of states, 2 runs (6 atoms, 8×8×8 k-mesh, 14×14×14 k-mesh for the density of states): 15 s each on 16 vCPUs (AMD EPYC).", "Of these, the runs added for the analysis of the shells (methods run: r²SCAN) used 4.0 vCPU-minutes.", "Of these, the runs added for the analysis of the Fermi level (methods run: r²SCAN) used 4.0 vCPU-minutes.", "A calculation may also rest on runs that weren't added for it."]}}